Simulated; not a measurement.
{"series": "Clusters of 3 atoms on bare IrO₂(110)", "what_changes": "the metal", "about": "These values are gathered from the members' own records, and the series may have further members that aren't given here. A pair of members is compared in the methods that have both. The methods disagree on it if two put it in opposite orders, each by more than any stated margin, and it's otherwise too close to tell if one is within that margin. Signs are counted likewise. A percentage is null where the mean size is within the margin. Agreement between methods doesn't show that they're right.", "quantities": [{"quantity": "binding per atom, against lone adatoms, in eV", "methods_and_checks": ["Slab DFT in our DFT code, on the lowest flat and heaped clusters that a search with learned potentials and DFT found. Each semilocal method relaxed those, and any hybrid's or VASP's values are single points. A positive binding is a gain. One that breaks or much stretches a bond of the slab counts as reacted, and is used only where no other was found, or where most clusters react. A cluster is heaped if an atom sits on top of others, or stands over 1.2 Å above one and clearly further from the slab, so an upright one counts. Any other is called flat, and can be tilted, puckered or even three-dimensional. Either may be a saddle. This method missed our own marks against measurements. In r²SCAN+rVV10, dimers' binding on metals had a median error of 47% (0.09 eV; always guessing the measured median gives 34%), too strong in 6 of 14, with the right sign in 10 of 11 changes over 0.1 eV. Lone atoms' binding, nearly all on metals, had a median error of 26% (0.53 eV; always guessing the measured median gives 15%), too strong in 21 of 26, with the right sign in 48 of 62 changes over 0.1 eV. Whether the flat cluster of six is the lower gave the observed wetting in 50 of 59 pairs, and wrongly said 'wets' in 9 and 'does not wet' in 0, while guessing that metals alone are wetted gets 50. No nitride, silica or passivated face was among these. The search can miss a form's lowest cluster, and the slab, its mesh or a sheet's cell can be too small. A search of twice the effort from another seed, on 25 random pairs whose surface mostly stays intact, ended over 0.1 eV lower for 8 of 129 structures and as much higher for 1 (by at most 1.2 eV, or 11% of that one's binding against free atoms). It found 6 forms that the first hadn't, and missed 3. With a denser mesh (and a metal one layer thicker) or a wider sheet, the binding per atom of 12 clusters of four against free atoms moved by at most 0.09 eV (2%). Heaped less flat moved by at most 0.11 eV (10% of its mean size), but for one case whose new search missed the lowest heap, by 2.0 eV."], "members": [{"member": "Co", "note": "Its own record lists doubts.", "r²SCAN+rVV10": 0.38, "RPBE": 0.41}, {"member": "Cu", "note": "Its own record lists doubts.", "r²SCAN+rVV10": 0.38, "RPBE": 0.26, "PBEsol": 0.38}, {"member": "Ir", "note": "Its own record lists doubts.", "r²SCAN+rVV10": 1.17, "RPBE": 1.14, "PBEsol": 1.41}, {"member": "Mo", "note": "A reacted structure lies 1.7 eV lower in r²SCAN+rVV10. Its own record lists doubts.", "r²SCAN+rVV10": 0.34, "RPBE": 0.42, "PBEsol": 0.54}, {"member": "Rh", "note": "Its own record lists doubts.", "r²SCAN+rVV10": 0.52, "RPBE": 0.46, "PBEsol": 0.75}, {"member": "Ru", "note": "Its own record lists doubts.", "r²SCAN+rVV10": 0.78, "RPBE": 0.86, "PBEsol": 1.01}, {"member": "W", "note": "A reacted structure lies 4.7 eV lower in r²SCAN+rVV10. Its own record lists doubts.", "r²SCAN+rVV10": 0.27}], "agreement": {"margin": 0.04, "RPBE against r²SCAN+rVV10": {"on_each_member's_sign": {"agree": 6, "disagree": 0}, "on_each_pair's_order": {"agree": 11, "disagree": 0, "too_close_to_tell": 4}, "mean_difference": -0.00333, "mean_absolute_difference_as_percent_of_the_mean_size": 11.2, "mean_absolute_difference_in_changes_between_members_as_percent_of_their_mean_size": 27.0}, "PBEsol against r²SCAN+rVV10": {"on_each_member's_sign": {"agree": 5, "disagree": 0}, "on_each_pair's_order": {"agree": 9, "disagree": 0, "too_close_to_tell": 1}, "mean_difference": 0.18, "mean_absolute_difference_as_percent_of_the_mean_size": 28.2, "mean_absolute_difference_in_changes_between_members_as_percent_of_their_mean_size": 24.8}}}, {"quantity": "energy per atom over the bulk metal, in eV", "methods_and_checks": ["Slab DFT in our DFT code, on the lowest flat and heaped clusters that a search with learned potentials and DFT found. Each semilocal method relaxed those, and any hybrid's or VASP's values are single points. A positive binding is a gain. One that breaks or much stretches a bond of the slab counts as reacted, and is used only where no other was found, or where most clusters react. A cluster is heaped if an atom sits on top of others, or stands over 1.2 Å above one and clearly further from the slab, so an upright one counts. Any other is called flat, and can be tilted, puckered or even three-dimensional. Either may be a saddle. This method missed our own marks against measurements. In r²SCAN+rVV10, dimers' binding on metals had a median error of 47% (0.09 eV; always guessing the measured median gives 34%), too strong in 6 of 14, with the right sign in 10 of 11 changes over 0.1 eV. Lone atoms' binding, nearly all on metals, had a median error of 26% (0.53 eV; always guessing the measured median gives 15%), too strong in 21 of 26, with the right sign in 48 of 62 changes over 0.1 eV. Whether the flat cluster of six is the lower gave the observed wetting in 50 of 59 pairs, and wrongly said 'wets' in 9 and 'does not wet' in 0, while guessing that metals alone are wetted gets 50. No nitride, silica or passivated face was among these. The search can miss a form's lowest cluster, and the slab, its mesh or a sheet's cell can be too small. A search of twice the effort from another seed, on 25 random pairs whose surface mostly stays intact, ended over 0.1 eV lower for 8 of 129 structures and as much higher for 1 (by at most 1.2 eV, or 11% of that one's binding against free atoms). It found 6 forms that the first hadn't, and missed 3. With a denser mesh (and a metal one layer thicker) or a wider sheet, the binding per atom of 12 clusters of four against free atoms moved by at most 0.09 eV (2%). Heaped less flat moved by at most 0.11 eV (10% of its mean size), but for one case whose new search missed the lowest heap, by 2.0 eV."], "members": [{"member": "Co", "note": "Its own record lists doubts.", "r²SCAN+rVV10": 0.48, "RPBE": 0.83}, {"member": "Cu", "note": "Its own record lists doubts.", "r²SCAN+rVV10": 0.41, "RPBE": 0.41, "PBEsol": 0.55}, {"member": "Ir", "note": "Its own record lists doubts.", "r²SCAN+rVV10": 2.0, "RPBE": 1.93, "PBEsol": 2.24}, {"member": "Mo", "note": "A reacted structure lies 1.7 eV lower in r²SCAN+rVV10. Its own record lists doubts.", "r²SCAN+rVV10": 0.57, "RPBE": 0.91, "PBEsol": 0.93}, {"member": "Rh", "note": "Its own record lists doubts.", "r²SCAN+rVV10": 1.31, "RPBE": 1.37, "PBEsol": 1.65}, {"member": "Ru", "note": "Its own record lists doubts.", "r²SCAN+rVV10": 1.59, "RPBE": 1.72, "PBEsol": 1.98}, {"member": "W", "note": "A reacted structure lies 4.7 eV lower in r²SCAN+rVV10. Its own record lists doubts.", "r²SCAN+rVV10": 1.21, "RPBE": 1.44, "PBEsol": 1.45}], "agreement": {"margin": 0.04, "RPBE against r²SCAN+rVV10": {"on_each_member's_sign": {"agree": 7, "disagree": 0}, "on_each_pair's_order": {"agree": 20, "disagree": 1}, "mean_difference": 0.149, "mean_absolute_difference_as_percent_of_the_mean_size": 15.6, "mean_absolute_difference_in_changes_between_members_as_percent_of_their_mean_size": 27.3}, "PBEsol against r²SCAN+rVV10": {"on_each_member's_sign": {"agree": 6, "disagree": 0}, "on_each_pair's_order": {"agree": 15, "disagree": 0}, "mean_difference": 0.285, "mean_absolute_difference_as_percent_of_the_mean_size": 24.1, "mean_absolute_difference_in_changes_between_members_as_percent_of_their_mean_size": 15.4}}}, {"quantity": "heaped less flat, for the whole cluster (positive if flat is lower), in eV", "methods_and_checks": ["Slab DFT in our DFT code, on the lowest flat and heaped clusters that a search with learned potentials and DFT found. Each semilocal method relaxed those, and any hybrid's or VASP's values are single points. A positive binding is a gain. One that breaks or much stretches a bond of the slab counts as reacted, and is used only where no other was found, or where most clusters react. A cluster is heaped if an atom sits on top of others, or stands over 1.2 Å above one and clearly further from the slab, so an upright one counts. Any other is called flat, and can be tilted, puckered or even three-dimensional. Either may be a saddle. This method missed our own marks against measurements. In r²SCAN+rVV10, dimers' binding on metals had a median error of 47% (0.09 eV; always guessing the measured median gives 34%), too strong in 6 of 14, with the right sign in 10 of 11 changes over 0.1 eV. Lone atoms' binding, nearly all on metals, had a median error of 26% (0.53 eV; always guessing the measured median gives 15%), too strong in 21 of 26, with the right sign in 48 of 62 changes over 0.1 eV. Whether the flat cluster of six is the lower gave the observed wetting in 50 of 59 pairs, and wrongly said 'wets' in 9 and 'does not wet' in 0, while guessing that metals alone are wetted gets 50. No nitride, silica or passivated face was among these. The search can miss a form's lowest cluster, and the slab, its mesh or a sheet's cell can be too small. A search of twice the effort from another seed, on 25 random pairs whose surface mostly stays intact, ended over 0.1 eV lower for 8 of 129 structures and as much higher for 1 (by at most 1.2 eV, or 11% of that one's binding against free atoms). It found 6 forms that the first hadn't, and missed 3. With a denser mesh (and a metal one layer thicker) or a wider sheet, the binding per atom of 12 clusters of four against free atoms moved by at most 0.09 eV (2%). Heaped less flat moved by at most 0.11 eV (10% of its mean size), but for one case whose new search missed the lowest heap, by 2.0 eV."], "members": [{"member": "Cu", "note": "Its own record lists doubts.", "r²SCAN+rVV10": 0.81, "RPBE": 0.3, "PBEsol": 0.7}, {"member": "Ir", "note": "Its own record lists doubts.", "r²SCAN+rVV10": 0.43, "RPBE": -0.02, "PBEsol": 0.38}, {"member": "Mo", "note": "A reacted structure lies 1.7 eV lower in r²SCAN+rVV10. Its own record lists doubts.", "r²SCAN+rVV10": 3.62, "RPBE": 2.42, "PBEsol": 3.25}, {"member": "Ru", "note": "Its own record lists doubts.", "r²SCAN+rVV10": 1.12, "RPBE": 0.44, "PBEsol": 0.78}, {"member": "W", "note": "A reacted structure lies 4.7 eV lower in r²SCAN+rVV10. Its own record lists doubts.", "r²SCAN+rVV10": 1.33, "RPBE": 0.5, "PBEsol": 1.12}], "agreement": {"margin": 0.05, "all methods": {"on_each_member's_sign": {"agree": 4, "disagree": 0, "too_close_to_tell": 1}, "on_each_pair's_order": {"agree": 10, "disagree": 0}}, "RPBE against r²SCAN+rVV10": {"on_each_member's_sign": {"agree": 4, "disagree": 0, "too_close_to_tell": 1}, "on_each_pair's_order": {"agree": 10, "disagree": 0}, "mean_difference": -0.734, "mean_absolute_difference_as_percent_of_the_mean_size": 50.2, "mean_absolute_difference_in_changes_between_members_as_percent_of_their_mean_size": 26.4}, "PBEsol against r²SCAN+rVV10": {"on_each_member's_sign": {"agree": 5, "disagree": 0}, "on_each_pair's_order": {"agree": 10, "disagree": 0}, "mean_difference": -0.216, "mean_absolute_difference_as_percent_of_the_mean_size": 14.8, "mean_absolute_difference_in_changes_between_members_as_percent_of_their_mean_size": 12.6}}}]}